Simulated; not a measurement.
{"series": "Diffusion of Ga along the Σ9 (221)[1-10] symmetric tilt boundary of metals", "what_changes": "the host", "about": "These values are gathered from the members' own records, and the series may have further members that aren't given here. A pair of members is compared in the methods that have both. The methods disagree on it if two put it in opposite orders, each by more than any stated margin, and it's otherwise too close to tell if one is within that margin. Signs are counted likewise. A percentage is null where the mean size is within the margin. Agreement between methods doesn't show that they're right.", "quantities": [{"quantity": "activation energy in the easiest direction, in eV", "methods_and_checks": ["r²SCAN forms and saddles in the DFT code, from a learned potential's search, with the other methods as single points on those structures, scaled to their own lattices. They're at 0 K, with one defect in a small periodic cell. Each activation energy counts from the lowest state in its own cell, so a boundary that binds the mover can have a higher one than the crystal and still carry more. H, B, C, N and O were made to travel only as interstitials. This sort missed its lab check, of activation energies in metals. Differences between guests in one metal were off by 0.41 eV, or 148% of their measured size. Differences between metals' self-diffusion were off by 0.50 eV, or 54% of their measured size. Most guests' measurements are of the triple product, which includes segregation, and were compared with the route's top over the guest in the perfect crystal. The median of three of our higher-energy boundaries stood for a polycrystal. Each was taken in its easiest direction, though a real polycrystal needs the harder ones too."], "members": [{"member": "Al (fcc)", "r²SCAN": 0.82, "PBEsol": 0.77, "RPBE": 0.68}, {"member": "Au (fcc)", "r²SCAN": 0.51, "PBEsol": 0.67, "RPBE": 0.49}], "agreement": {"margin": 0.05, "all methods": {"on_each_member's_sign": {"agree": 2, "disagree": 0}, "on_each_pair's_order": {"agree": 1, "disagree": 0}}, "PBEsol against r²SCAN": {"on_each_member's_sign": {"agree": 2, "disagree": 0}, "on_each_pair's_order": {"agree": 1, "disagree": 0}, "mean_difference": 0.055, "mean_absolute_difference_as_percent_of_the_mean_size": 15.8, "mean_absolute_difference_in_changes_between_members_as_percent_of_their_mean_size": 67.7}, "RPBE against r²SCAN": {"on_each_member's_sign": {"agree": 2, "disagree": 0}, "on_each_pair's_order": {"agree": 1, "disagree": 0}, "mean_difference": -0.08, "mean_absolute_difference_as_percent_of_the_mean_size": 12.0, "mean_absolute_difference_in_changes_between_members_as_percent_of_their_mean_size": 38.7}}}, {"quantity": "segregation energy of the lowest state, in eV (negative where it's bound)", "methods_and_checks": ["r²SCAN forms and saddles in the DFT code, from a learned potential's search, with the other methods as single points on those structures, scaled to their own lattices. They're at 0 K, with one defect in a small periodic cell. Each activation energy counts from the lowest state in its own cell, so a boundary that binds the mover can have a higher one than the crystal and still carry more. H, B, C, N and O were made to travel only as interstitials. This sort missed its lab check, of activation energies in metals. Differences between guests in one metal were off by 0.41 eV, or 148% of their measured size. Differences between metals' self-diffusion were off by 0.50 eV, or 54% of their measured size. Most guests' measurements are of the triple product, which includes segregation, and were compared with the route's top over the guest in the perfect crystal. The median of three of our higher-energy boundaries stood for a polycrystal. Each was taken in its easiest direction, though a real polycrystal needs the harder ones too."], "members": [{"member": "Al (fcc)", "r²SCAN": -0.21, "PBEsol": -0.16, "RPBE": -0.16}, {"member": "Au (fcc)", "r²SCAN": -0.34, "PBEsol": -0.34, "RPBE": -0.23}], "agreement": {"margin": 0.05, "all methods": {"on_each_member's_sign": {"agree": 2, "disagree": 0}, "on_each_pair's_order": {"agree": 1, "disagree": 0}}, "PBEsol against r²SCAN": {"on_each_member's_sign": {"agree": 2, "disagree": 0}, "on_each_pair's_order": {"agree": 1, "disagree": 0}, "mean_difference": 0.025, "mean_absolute_difference_as_percent_of_the_mean_size": 9.1, "mean_absolute_difference_in_changes_between_members_as_percent_of_their_mean_size": 38.5}, "RPBE against r²SCAN": {"on_each_member's_sign": {"agree": 2, "disagree": 0}, "on_each_pair's_order": {"agree": 1, "disagree": 0}, "mean_difference": 0.08, "mean_absolute_difference_as_percent_of_the_mean_size": 29.1, "mean_absolute_difference_in_changes_between_members_as_percent_of_their_mean_size": 46.2}}}, {"quantity": "activation energy in the easiest direction less the perfect crystal's, in eV", "methods_and_checks": ["r²SCAN forms and saddles in the DFT code, from a learned potential's search, with the other methods as single points on those structures, scaled to their own lattices. They're at 0 K, with one defect in a small periodic cell. Each activation energy counts from the lowest state in its own cell, so a boundary that binds the mover can have a higher one than the crystal and still carry more. H, B, C, N and O were made to travel only as interstitials. This sort missed its lab check, of activation energies in metals. Differences between guests in one metal were off by 0.41 eV, or 148% of their measured size. Differences between metals' self-diffusion were off by 0.50 eV, or 54% of their measured size. Most guests' measurements are of the triple product, which includes segregation, and were compared with the route's top over the guest in the perfect crystal. The median of three of our higher-energy boundaries stood for a polycrystal. Each was taken in its easiest direction, though a real polycrystal needs the harder ones too."], "members": [{"member": "Al (fcc)", "r²SCAN": -0.59, "PBEsol": -0.55, "RPBE": -0.49}, {"member": "Au (fcc)", "r²SCAN": -0.12, "PBEsol": -0.32, "RPBE": -0.05}], "agreement": {"margin": 0.05, "all methods": {"on_each_member's_sign": {"agree": 1, "disagree": 0, "too_close_to_tell": 1}, "on_each_pair's_order": {"agree": 1, "disagree": 0}}, "PBEsol against r²SCAN": {"on_each_member's_sign": {"agree": 2, "disagree": 0}, "on_each_pair's_order": {"agree": 1, "disagree": 0}, "mean_difference": -0.08, "mean_absolute_difference_as_percent_of_the_mean_size": 33.8, "mean_absolute_difference_in_changes_between_members_as_percent_of_their_mean_size": 51.1}, "RPBE against r²SCAN": {"on_each_member's_sign": {"agree": 1, "disagree": 0, "too_close_to_tell": 1}, "on_each_pair's_order": {"agree": 1, "disagree": 0}, "mean_difference": 0.085, "mean_absolute_difference_as_percent_of_the_mean_size": 23.9, "mean_absolute_difference_in_changes_between_members_as_percent_of_their_mean_size": 6.4}}}, {"quantity": "activation energy of that mover's dilute flux in the easiest direction less the perfect crystal's, in eV (with the segregation energy counted)", "methods_and_checks": ["r²SCAN forms and saddles in the DFT code, from a learned potential's search, with the other methods as single points on those structures, scaled to their own lattices. They're at 0 K, with one defect in a small periodic cell. Each activation energy counts from the lowest state in its own cell, so a boundary that binds the mover can have a higher one than the crystal and still carry more. H, B, C, N and O were made to travel only as interstitials. This sort missed its lab check, of activation energies in metals. Differences between guests in one metal were off by 0.41 eV, or 148% of their measured size. Differences between metals' self-diffusion were off by 0.50 eV, or 54% of their measured size. Most guests' measurements are of the triple product, which includes segregation, and were compared with the route's top over the guest in the perfect crystal. The median of three of our higher-energy boundaries stood for a polycrystal. Each was taken in its easiest direction, though a real polycrystal needs the harder ones too."], "members": [{"member": "Al (fcc)", "r²SCAN": -0.81, "PBEsol": -0.71, "RPBE": -0.65}, {"member": "Au (fcc)", "r²SCAN": -0.46, "PBEsol": -0.66, "RPBE": -0.28}], "agreement": {"margin": 0.05, "all methods": {"on_each_member's_sign": {"agree": 2, "disagree": 0}, "on_each_pair's_order": {"agree": 0, "disagree": 0, "too_close_to_tell": 1}}, "PBEsol against r²SCAN": {"on_each_member's_sign": {"agree": 2, "disagree": 0}, "on_each_pair's_order": {"agree": 0, "disagree": 0, "too_close_to_tell": 1}, "mean_difference": -0.05, "mean_absolute_difference_as_percent_of_the_mean_size": 23.6, "mean_absolute_difference_in_changes_between_members_as_percent_of_their_mean_size": 85.7}, "RPBE against r²SCAN": {"on_each_member's_sign": {"agree": 2, "disagree": 0}, "on_each_pair's_order": {"agree": 1, "disagree": 0}, "mean_difference": 0.17, "mean_absolute_difference_as_percent_of_the_mean_size": 26.8, "mean_absolute_difference_in_changes_between_members_as_percent_of_their_mean_size": 5.7}}}]}